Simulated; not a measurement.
{"formula": "LaMg2Ni3", "space_group": "P6/mmm", "property": "Bader charges", "method": {"name": "r²SCAN, with Bader's analysis of the density", "program": "our DFT code", "known_error": "In our tests on over 100 crystals, our DFT code's and VASP's mean charges of an element differed by 0.01 e in the median, and by about 0.3 e at most, in perchlorates, where our DFT code's match a calculation with all the electrons."}, "notes": ["A Bader charge is not an oxidation state: in a salt it's usually smaller, and in an alloy it also counts how the atoms share the space.", "Our own script averages the atoms' charges, and gives any maximum of the density on a bond between two like atoms of a non-metal or metalloid to those atoms.", "Electrons between the atoms, as in an electride, count as an atom's unless the density has a maximum there."], "values": {"mean_charges_e": {"La": 1.13, "Mg": 1.45, "Ni": -1.34}, "mean_basin_volumes_Å3": {"La": 23.2, "Mg": 7.5, "Ni": 23.1}}, "structure": {"cell": {"a": 5.303, "c": 4.408}, "sites": [["La", "1a", 0, 0, 0], ["Mg", "2d", "1/3", "2/3", 0.5], ["Ni", "3f", 0.5, 0, 0]], "relaxed_in": "r²SCAN", "starting_structure": "a guess, made by putting other elements into another crystal's structure, and relaxing or resizing it with learned potentials"}, "ground_state": {"method": "r²SCAN", "program": "our DFT code", "energy_above_hull_meV_per_atom": 0, "magnetic_order": "none"}, "run_times": {"this_property": ["Our DFT code, r²SCAN single point with Bader charges (6 atoms, 1,100 k-points): 17 s on 4 vCPUs (AMD EPYC)."]}}